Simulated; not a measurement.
{"formula": "TaNiP8", "space_group": "P-31c", "property": "plasma frequency and Fermi velocity", "method": {"name": "r²SCAN", "program": "The DFT code and BoltzTraP2 26.3.1", "known_error": "In our tests on 28 metals, its plasma frequencies missed the measured ones by 13% in the median and were mostly too high, most of all in the magnets Fe and FeSn, at 1.7 and 2.6 times the measured."}, "notes": ["BoltzTraP2 interpolated the bands from 553 irreducible k-points. The sums over the Fermi surface are at 300 K, without spin–orbit coupling. The plasma frequency is Drude's, unscreened. All electrons are taken to have one mean free path λ, which isn't calculated. Correlations that make electrons heavier are left out."], "structure": {"cell": {"a": 6.292, "c": 8.872}, "sites": [["Ta", "2c", "1/3", "2/3", 0.25], ["Ni", "2b", 0, 0, 0], ["P", "4f", "1/3", "2/3", 0.5396], ["P", "12i", 0.0483, 0.3198, 0.6521]], "relaxed_in": "r²SCAN", "starting_structure": "a guess, made by putting other elements into another crystal's structure, and relaxing or resizing it with learned potentials"}, "values": {"plasma_frequency_eV": 2.88, "rms_fermi_velocity_1e5_m_per_s": 3.5, "resistivity_times_mean_free_path_1e-16_ohm_m2": 23.1, "lowest_plasma_frequency_eV": 2.83, "highest_plasma_frequency_eV": 2.98, "resistivity_times_mean_free_path_along_best_axis_1e-16_ohm_m2": 20.0, "resistivity_times_mean_free_path_along_worst_axis_1e-16_ohm_m2": 25.0}, "ground_state": {"method": "r²SCAN", "program": "dft", "energy_above_hull_meV_per_atom": 36, "magnetic_order": "none"}, "notes_on_the_results": {"notes": ["The plasma frequency is 2.83 eV in the ab plane and 2.98 along c, with a root mean square of 2.88. On their own k-mesh, these sums have 0.39 states per eV and atom at the Fermi level.", "The resistivity times λ is 25.0 × 10⁻¹⁶ Ω m² in the ab plane and 20.0 along c, with a harmonic mean of 23.1."]}, "run_times": {"this_property": ["r²SCAN single point with band energies, 7 runs (20 atoms, 245 k-points): from 10 s (bands at 40 k-points) to 31 s (bands at 553 k-points) on 16 vCPUs (AMD EPYC), summing to 2.4 min.", "BoltzTraP2, band interpolation and Boltzmann transport, 4 runs (20 atoms, 8 bands): from 3 s (40 irreducible k-points) to 5 s (553 irreducible k-points) on 4 vCPUs (AMD EPYC), summing to 15 s.", "Together these used 40 vCPU-minutes."]}}